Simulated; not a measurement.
{"material": "F-43m CdSe(110) on R-3m SrCN₂(11-20)", "family": "junctions of semiconductors and insulators", "design": {"substrate": "SrCN2", "film": "CdSe F-43m", "fit": 1}, "method": "One abrupt interface between two stoichiometric slabs in vacuum, at 0 K, with the film strained to the substrate. Indices are on the axes of each space group's standard setting. Each crystal was relaxed beforehand in r²SCAN+rVV10 in VASP. The learned potential PET-MAD ranked its faces and endings, and with D3 chose the arrangement, and but for magnetic metals and some other magnets set the film's thinning and inner displacements and each slab's far face, which DFT holds as they are. r²SCAN+rVV10 in our DFT code (PAW, 480 eV, dipole correction) relaxed up to 6 Å on each side of the interface, and the same atoms of each slab alone, for up to three pairs of endings. The values are those of the pair with the highest work of separation less the cost of its two cuts, which is the potential's less what the bare slabs gain in DFT. Band edges are those of the unstrained bulk crystals in HSE06, plus any spin–orbit shift from r²SCAN in VASP, lined up by the atoms' potentials in each slab's middle, and followed to the interface along any field there.", "check_against_measurements": {"summary": "The valence offsets were compared with published measurements on 103 pairs, whatever face was measured, and the conduction offsets on 40, many of them derived from measured gaps. They were 0.91 and 0.93 eV off (root mean square). Half of the valence offsets were within 0.38 eV, but 19 missed by over 1 eV, and the worst by 3.9 eV. Sorted afterwards, those with a face that is said to be made neutral by a partly filled plane, or with a warning of a field, did no better than predicting no change, and those with a gap of over 6 eV were about 1.2 eV off. The work and the dipole are unchecked. About a fifth of the library was added after this comparison: most of its magnets, ordered alloys and semimetals, every crystal of over 24 atoms, and those with Pr, Nd or a noble gas.", "properties": {"valence offset": {"bar": "missed, with a mean error in a change of 0.92 eV, against a bar of 0.35 and 1.76 for predicting no change", "least_change_taken_as_resolved": "0.95 eV"}, "conduction offset": {"bar": "missed, with a mean error in a change of 0.70 eV, against a bar of 0.35 and 1.42 for predicting no change", "least_change_taken_as_resolved": "0.95 eV"}}}, "known_limit": "Our DFT code often warns that a k-mesh, which is shifted off Γ, lacks the crystal's symmetry. For 107 bulk crystals with that warning, the HSE06 gaps were within 0.1 eV of VASP's. Its effect on the slabs is untested.", "warnings": ["Nothing tests how far the two crystals would react in time, or whether this interface could be grown. Other faces, endings or oxygen contents can give very different values."], "substrate": {"formula": "SrCN2", "space_group": "R-3m", "lattice_lengths_A": [3.952, 3.952, 15.122], "face": "(11-20)", "cells_in_the_ending": 1, "outer_planes_before_relaxing": "SrCN₂, SrCN₂ at 2.0 Å", "on_the_relaxed_bare_face": "each element's outermost atom lies at a depth of 0.0 Å for C, 0.0 Å for N and 0.0 Å for Sr", "hse06_gap_eV": 4.41, "r2scan_rvv10_gap_without_spin_orbit_coupling_eV": 3.46, "spin_orbit_coupling_included": true, "bare_ionisation_energy_eV": 4.82, "bare_electron_affinity_eV": 0.41}, "film": {"formula": "CdSe", "space_group": "F-43m", "lattice_lengths_A": [6.111, 6.111, 6.111], "face": "(110)", "cells_in_the_ending": 1, "outer_planes_before_relaxing": "CdSe, CdSe at 2.2 Å", "on_the_relaxed_bare_face": "each element's outermost atom lies at a depth of 0.0 Å for Se and 0.8 Å for Cd", "note": "The lattice lengths are the unstrained crystal's, and the bare levels the strained film's.", "hse06_gap_eV": 1.39, "r2scan_rvv10_gap_without_spin_orbit_coupling_eV": 1.01, "spin_orbit_coupling_included": true, "bare_ionisation_energy_eV": 6.18, "bare_electron_affinity_eV": 4.79}, "fit": "4 cells of CdSe(110) on 3 of SrCN₂(11-20), with [1-11] along [1-102], in 103.5 Å² and 208 atoms; the film is strained by +2.1% and −4.0% in the plane and +0.4% along its normal", "values": {"valence_offset_eV": 0.54, "conduction_offset_eV": -2.48, "work_of_separation_J_per_m2": 0.76, "shortest_distance_across_A": 2.29, "interface_dipole_eV": 1.9, "alignment": "straddling (type I), with the lower conduction edge in CdSe and the higher valence edge in CdSe"}, "standard_errors": {}, "definitions": {"valence_offset_eV": "The film's valence edge less the substrate's.", "conduction_offset_eV": "The film's conduction edge less the substrate's.", "work_of_separation_J_per_m2": "The energy to part the interface into two relaxed slabs, with the film still strained.", "shortest_distance_across_A": "The shortest distance between an atom of the substrate and one of the film.", "interface_dipole_eV": "How far joining raises the film's levels against the substrate's, from where a common vacuum level puts them."}, "search": ["the learned potential PET-MAD, with D3's dispersion, relaxed 32 placings, and has a work of separation of 0.79 J/m² for this one", "SrCN₂ ends, before relaxing and in one cell of its face, in SrCN₂, SrCN₂ at 2.0 Å", "CdSe ends, before relaxing and in one cell of its face, in CdSe, CdSe at 2.2 Å"], "other_endings": [], "bonding": "shortest distance across 2.29 Å (Cd–N, the film's atom first); contacts within 1.17 times their covalent radii and 0.7 Å of both atoms' shortest: Cd–N 3.9 per nm² at 2.29–2.45 Å, Se–Sr 4.8 per nm² at 2.97–3.38 Å", "structure": {"cell_A": [[8.243, 6.236, 0.0], [-8.356, 6.236, 0.0], [0.0, 0.0, 56.0]], "symbols": "Sr C N N Sr C N N Sr C N N Sr C N N Sr C N N Sr C N N Sr C N N Sr C N N Sr C N N Sr C N N Sr C N N Sr C N N Sr C N N Sr C N N Sr C N N Sr C N N Sr C N N Sr C N N Sr C N N Sr C N N Sr C N N Sr C N N Sr C N N Sr C N N Sr C N N Sr C N N Sr C N N Sr C N N Sr C N N Sr C N N Cd Se Cd Se Cd Se Cd Se Cd Se Cd Se Cd Se Cd Se Cd Se Cd Se Cd Se Cd Se Cd Se Cd Se Cd Se Cd Se Cd Se Cd Se Cd Se Cd Se Cd Se Cd Se Cd Se Cd Se Cd Se Cd Se Cd Se Cd Se Cd Se Cd Se Cd Se Cd Se Cd Se Cd Se Cd Se Cd Se Cd Se Cd Se Cd Se Cd Se Cd Se Cd Se Cd Se Cd Se", "substrate_atoms": 120, "positions_from_the_learned_potential_A": [[1.32, 9.37, 7.15], [-0.04, 6.25, 7.06], [0.98, 6.94, 7.07], [-6.58, 5.56, 7.09], [2.72, 6.24, 8.87], [-4.16, 3.12, 8.98], [-0.34, 9.87, 8.96], [2.96, 8.85, 8.99], [1.3, 9.35, 10.97], [-0.05, 6.24, 10.92], [1.07, 6.74, 10.92], [-6.71, 5.73, 10.93], [2.71, 6.24, 12.93], [-4.18, 3.12, 12.93], [-0.35, 9.86, 12.93], [2.94, 8.85, 12.93], [1.3, 9.35, 14.9], [-0.06, 6.24, 14.9], [1.07, 6.74, 14.9], [-6.71, 5.73, 14.9], [2.71, 6.24, 16.88], [-4.18, 3.12, 16.88], [-0.35, 9.86, 16.88], [2.94, 8.85, 16.88], [1.3, 9.35, 18.86], [-0.06, 6.24, 18.86], [1.07, 6.74, 18.86], [-6.71, 5.73, 18.86], [2.7, 6.23, 20.81], [4.08, 9.33, 20.89], [-0.38, 9.9, 20.81], [2.95, 8.85, 20.83], [1.24, 9.33, 22.79], [-0.22, 6.26, 22.79], [0.88, 6.77, 22.63], [-6.74, 5.71, 22.8], [-3.07, 6.23, 24.8], [-1.51, 9.25, 24.97], [-0.35, 9.65, 24.89], [2.99, 8.58, 24.44], [-4.21, 9.37, 7.15], [-5.57, 6.25, 7.06], [-4.56, 6.94, 7.07], [4.48, 5.56, 7.09], [-2.81, 6.24, 8.87], [-1.45, 9.36, 8.98], [2.48, 3.63, 8.96], [-2.57, 8.85, 8.99], [-4.23, 9.35, 10.97], [-5.59, 6.24, 10.92], [-4.46, 6.74, 10.92], [4.36, 5.73, 10.93], [-2.82, 6.24, 12.93], [-1.47, 9.35, 12.93], [2.48, 3.63, 12.93], [-2.59, 8.85, 12.93], [4.12, 3.12, 14.9], [-5.59, 6.24, 14.9], [-4.47, 6.74, 14.9], [4.35, 5.73, 14.9], [-2.82, 6.24, 16.88], [-1.47, 9.35, 16.88], [2.48, 3.63, 16.88], [-2.59, 8.85, 16.88], [4.12, 3.12, 18.86], [-5.59, 6.24, 18.86], [-4.47, 6.74, 18.86], [4.35, 5.73, 18.86], [-2.85, 6.19, 20.83], [-1.48, 9.35, 20.82], [2.48, 3.61, 20.77], [-2.57, 8.8, 20.84], [-4.2, 9.36, 22.78], [-5.63, 6.24, 22.78], [-4.53, 6.78, 22.77], [4.38, 5.72, 22.83], [-8.26, 6.19, 24.8], [1.19, 3.07, 24.56], [2.02, 3.7, 23.96], [-2.68, 8.86, 25.05], [-1.39, 3.13, 7.15], [5.49, 6.25, 7.06], [6.51, 6.94, 7.07], [-1.05, 5.56, 7.09], [-8.35, 6.24, 8.87], [1.37, 3.12, 8.98], [-3.05, 3.63, 8.96], [0.25, 2.61, 8.99], [-1.41, 3.12, 10.97], [5.48, 6.24, 10.92], [6.6, 6.74, 10.92], [-1.18, 5.73, 10.93], [-0.0, 0.0, 12.93], [1.36, 3.12, 12.93], [-3.06, 3.63, 12.93], [0.23, 2.61, 12.93], [-1.41, 3.12, 14.9], [5.48, 6.24, 14.9], [6.6, 6.74, 14.9], [-1.18, 5.73, 14.9], [-0.0, 0.0, 16.88], [1.36, 3.12, 16.88], [-3.06, 3.63, 16.88], [0.23, 2.61, 16.88], [-1.41, 3.12, 18.86], [5.48, 6.24, 18.86], [6.6, 6.74, 18.86], [-1.18, 5.73, 18.86], [-0.02, 0.04, 20.84], [1.35, 3.13, 20.86], [-3.03, 3.57, 20.95], [0.22, 2.65, 20.94], [-1.39, 3.13, 23.01], [5.5, 6.23, 22.89], [6.62, 6.73, 22.94], [-1.33, 5.76, 22.96], [2.49, 6.15, 24.53], [4.0, 9.21, 24.65], [-3.2, 3.62, 24.87], [0.29, 2.45, 25.16], [0.62, 4.13, 48.16], [-1.45, 5.43, 48.94], [-1.46, 6.79, 46.71], [0.61, 8.4, 46.5], [0.63, 3.71, 44.34], [-1.45, 5.33, 44.45], [-1.47, 6.78, 42.24], [0.6, 8.39, 42.24], [0.63, 3.66, 40.07], [-1.45, 5.27, 40.07], [-1.47, 6.78, 37.9], [0.6, 8.39, 37.9], [0.63, 3.66, 35.73], [-1.45, 5.27, 35.73], [-1.47, 6.78, 33.56], [0.6, 8.39, 33.56], [0.68, 3.69, 31.41], [-1.44, 5.23, 31.44], [-1.4, 6.77, 29.32], [0.68, 8.39, 29.17], [0.44, 3.45, 27.2], [-1.26, 5.44, 27.09], [4.77, 4.13, 48.16], [2.7, 5.43, 48.94], [2.69, 6.79, 46.71], [4.76, 8.4, 46.5], [4.78, 3.71, 44.34], [2.7, 5.33, 44.45], [2.68, 6.78, 42.24], [4.75, 8.39, 42.24], [4.78, 3.66, 40.07], [2.7, 5.27, 40.07], [2.68, 6.78, 37.9], [4.75, 8.39, 37.9], [4.78, 3.66, 35.73], [2.7, 5.27, 35.73], [2.68, 6.78, 33.56], [4.75, 8.39, 33.56], [-3.62, 9.8, 31.32], [2.74, 5.29, 31.4], [2.71, 6.69, 29.14], [4.69, 8.44, 29.19], [-3.43, 9.86, 27.04], [2.68, 4.93, 27.23], [-3.53, 4.13, 48.16], [-5.6, 5.43, 48.94], [-5.61, 6.79, 46.71], [-3.54, 8.4, 46.5], [-3.52, 3.71, 44.34], [-5.6, 5.33, 44.45], [-5.62, 6.78, 42.24], [-3.55, 8.39, 42.24], [-3.52, 3.66, 40.07], [-5.6, 5.27, 40.07], [-5.62, 6.78, 37.9], [-3.55, 8.39, 37.9], [-3.52, 3.66, 35.73], [-5.6, 5.27, 35.73], [-5.62, 6.78, 33.56], [-3.55, 8.39, 33.56], [-3.56, 3.67, 31.39], [-5.6, 5.32, 31.35], [-5.64, 6.69, 29.06], [-3.54, 8.29, 29.17], [-3.38, 3.86, 27.18], [-5.64, 5.39, 26.77], [0.57, 10.37, 48.16], [6.85, 5.43, 48.94], [6.84, 6.79, 46.71], [0.66, 2.17, 46.5], [0.57, 9.94, 44.34], [6.85, 5.33, 44.45], [6.83, 6.78, 42.24], [0.66, 2.16, 42.24], [0.57, 9.89, 40.07], [6.85, 5.27, 40.07], [6.83, 6.78, 37.9], [0.66, 2.16, 37.9], [0.57, 9.89, 35.73], [6.85, 5.27, 35.73], [6.83, 6.78, 33.56], [0.66, 2.16, 33.56], [0.62, 9.88, 31.36], [6.82, 5.17, 31.49], [6.74, 6.8, 29.46], [0.64, 2.05, 29.36], [0.48, 10.02, 27.14], [6.78, 5.46, 27.25]], "relaxed_positions_A": [[1.32, 9.37, 7.15], [-0.04, 6.25, 7.06], [0.98, 6.94, 7.07], [-6.58, 5.56, 7.09], [2.72, 6.24, 8.87], [-4.16, 3.12, 8.98], [-0.34, 9.87, 8.96], [2.96, 8.85, 8.99], [1.3, 9.35, 10.97], [-0.05, 6.24, 10.92], [1.07, 6.74, 10.92], [-6.71, 5.73, 10.93], [2.71, 6.24, 12.93], [-4.18, 3.12, 12.93], [-0.35, 9.86, 12.93], [2.94, 8.85, 12.93], [1.3, 9.35, 14.9], [-0.06, 6.24, 14.9], [1.07, 6.74, 14.9], [-6.71, 5.73, 14.9], [2.71, 6.24, 16.88], [-4.18, 3.12, 16.88], [-0.35, 9.86, 16.88], [2.94, 8.85, 16.88], [1.3, 9.35, 18.86], [-0.06, 6.24, 18.86], [1.07, 6.74, 18.86], [-6.71, 5.73, 18.86], [2.7, 6.23, 20.81], [4.08, 9.33, 20.87], [-0.38, 9.91, 20.79], [2.95, 8.85, 20.81], [1.24, 9.34, 22.78], [-0.23, 6.27, 22.78], [0.88, 6.77, 22.62], [-6.74, 5.71, 22.78], [-3.07, 6.24, 24.78], [-1.51, 9.25, 24.93], [-0.35, 9.67, 24.86], [3.0, 8.58, 24.4], [-4.21, 9.37, 7.15], [-5.57, 6.25, 7.06], [-4.56, 6.94, 7.07], [4.48, 5.56, 7.09], [-2.81, 6.24, 8.87], [-1.45, 9.36, 8.98], [2.48, 3.63, 8.96], [-2.57, 8.85, 8.99], [-4.23, 9.35, 10.97], [-5.59, 6.24, 10.92], [-4.46, 6.74, 10.92], [4.36, 5.73, 10.93], [-2.82, 6.24, 12.93], [-1.47, 9.35, 12.93], [2.48, 3.63, 12.93], [-2.59, 8.85, 12.93], [4.12, 3.12, 14.9], [-5.59, 6.24, 14.9], [-4.47, 6.74, 14.9], [4.35, 5.73, 14.9], [-2.82, 6.24, 16.88], [-1.47, 9.35, 16.88], [2.48, 3.63, 16.88], [-2.59, 8.85, 16.88], [4.12, 3.12, 18.86], [-5.59, 6.24, 18.86], [-4.47, 6.74, 18.86], [4.35, 5.73, 18.86], [-2.84, 6.19, 20.83], [-1.48, 9.36, 20.8], [2.48, 3.61, 20.75], [-2.57, 8.8, 20.82], [-4.2, 9.37, 22.77], [-5.64, 6.25, 22.77], [-4.53, 6.78, 22.75], [4.39, 5.73, 22.8], [-8.26, 6.21, 24.79], [1.19, 3.09, 24.53], [2.03, 3.72, 23.92], [-2.68, 8.86, 25.01], [-1.39, 3.13, 7.15], [5.49, 6.25, 7.06], [6.51, 6.94, 7.07], [-1.05, 5.56, 7.09], [-8.35, 6.24, 8.87], [1.37, 3.12, 8.98], [-3.05, 3.63, 8.96], [0.25, 2.61, 8.99], [-1.41, 3.12, 10.97], [5.48, 6.24, 10.92], [6.6, 6.74, 10.92], [-1.18, 5.73, 10.93], [0.0, 0.0, 12.93], [1.36, 3.12, 12.93], [-3.06, 3.63, 12.93], [0.23, 2.61, 12.93], [-1.41, 3.12, 14.9], [5.48, 6.24, 14.9], [6.6, 6.74, 14.9], [-1.18, 5.73, 14.9], [0.0, 0.0, 16.88], [1.36, 3.12, 16.88], [-3.06, 3.63, 16.88], [0.23, 2.61, 16.88], [-1.41, 3.12, 18.86], [5.48, 6.24, 18.86], [6.6, 6.74, 18.86], [-1.18, 5.73, 18.86], [-0.02, 0.04, 20.83], [1.35, 3.13, 20.83], [-3.03, 3.57, 20.93], [0.22, 2.65, 20.92], [-1.39, 3.13, 23.0], [5.51, 6.23, 22.86], [6.63, 6.73, 22.92], [-1.34, 5.77, 22.94], [2.51, 6.16, 24.53], [4.01, 9.21, 24.61], [-3.2, 3.62, 24.86], [0.29, 2.47, 25.13], [0.62, 4.12, 48.15], [-1.45, 5.41, 48.93], [-1.46, 6.77, 46.7], [0.61, 8.39, 46.49], [0.63, 3.69, 44.34], [-1.45, 5.31, 44.44], [-1.47, 6.76, 42.23], [0.6, 8.38, 42.23], [0.63, 3.64, 40.06], [-1.45, 5.26, 40.06], [-1.47, 6.76, 37.89], [0.6, 8.38, 37.89], [0.63, 3.64, 35.72], [-1.45, 5.26, 35.72], [-1.47, 6.76, 33.55], [0.6, 8.38, 33.55], [0.68, 3.67, 31.41], [-1.44, 5.22, 31.43], [-1.4, 6.77, 29.32], [0.68, 8.4, 29.16], [0.43, 3.44, 27.2], [-1.25, 5.46, 27.08], [4.77, 4.12, 48.15], [2.7, 5.41, 48.93], [2.69, 6.77, 46.7], [4.76, 8.39, 46.49], [4.78, 3.69, 44.34], [2.7, 5.31, 44.44], [2.68, 6.76, 42.23], [4.75, 8.38, 42.23], [4.78, 3.64, 40.06], [2.7, 5.26, 40.06], [2.68, 6.76, 37.89], [4.75, 8.38, 37.89], [4.78, 3.64, 35.72], [2.7, 5.26, 35.72], [2.68, 6.76, 33.55], [4.75, 8.38, 33.55], [-3.63, 9.79, 31.33], [2.74, 5.29, 31.38], [2.7, 6.68, 29.13], [4.69, 8.44, 29.16], [-3.43, 9.84, 27.04], [2.67, 4.91, 27.22], [-3.53, 4.12, 48.15], [-5.6, 5.41, 48.93], [-5.61, 6.77, 46.7], [-3.54, 8.39, 46.49], [-3.52, 3.69, 44.34], [-5.6, 5.31, 44.44], [-5.62, 6.76, 42.23], [-3.55, 8.38, 42.23], [-3.52, 3.64, 40.06], [-5.6, 5.26, 40.06], [-5.62, 6.76, 37.89], [-3.55, 8.38, 37.89], [-3.52, 3.64, 35.72], [-5.6, 5.26, 35.72], [-5.62, 6.76, 33.55], [-3.55, 8.38, 33.55], [-3.56, 3.65, 31.39], [-5.6, 5.3, 31.34], [-5.64, 6.67, 29.06], [-3.54, 8.28, 29.17], [-3.37, 3.88, 27.17], [-5.63, 5.39, 26.75], [0.57, 10.35, 48.15], [6.85, 5.41, 48.93], [6.84, 6.77, 46.7], [0.66, 2.15, 46.49], [0.58, 9.93, 44.34], [6.85, 5.31, 44.44], [6.83, 6.76, 42.23], [0.66, 2.14, 42.23], [0.57, 9.88, 40.06], [6.85, 5.26, 40.06], [6.83, 6.76, 37.89], [0.66, 2.14, 37.89], [0.57, 9.88, 35.72], [6.85, 5.26, 35.72], [6.83, 6.76, 33.55], [0.66, 2.14, 33.55], [0.62, 9.87, 31.37], [6.82, 5.15, 31.48], [6.73, 6.77, 29.45], [0.64, 2.03, 29.35], [0.48, 10.03, 27.14], [6.76, 5.46, 27.22]], "largest_force_eV_per_A": 0.069}, "run_times": ["structure search with the learned potential PET-MAD and D3 (208 atoms): 493 s on 16 vCPUs (Intel Xeon).", "r²SCAN+rVV10 potentials and edges of a bulk crystal in our DFT code, 2 runs (2 to 4 atoms): 6 to 8 s each on 16 vCPUs (AMD EPYC, Intel Xeon).", "HSE06 band edges of a bulk crystal in our DFT code, 2 runs (2 to 4 atoms): 6 to 11 s each on 16 vCPUs (AMD EPYC, Intel Xeon).", "r²SCAN+rVV10 relaxation of a slab in our DFT code, 3 runs (88 to 208 atoms): 112 to 608 s each on 16 vCPUs (AMD EPYC).", "r²SCAN+rVV10 single point of a slab in our DFT code, 3 runs (88 to 208 atoms): 46 to 355 s each on 16 vCPUs (AMD EPYC, Intel Xeon)."]}